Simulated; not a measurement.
{"series": "Defects on a site of Ti in anatase TiO2, at the charge +1", "what_changes": "the guest", "about": "These values are gathered from the members' own records, and the series may have further members that aren't given here. A pair of members is compared in the methods that have both. The methods disagree on it if two put it in opposite orders, each by more than any stated margin, and it's otherwise too close to tell if one is within that margin. Signs are counted likewise. A percentage is null where the mean size is within the margin. Agreement between methods doesn't show that they're right.", "quantities": [{"quantity": "the relaxation volume with the Fermi level tied to the conduction band's edge, in Å³", "methods_and_checks": ["Plane-wave PAW DFT, from supercells' stresses, with each method on its own lattice. Against measurements, and as a share of their mean size, HSE06 missed the volumes of 12 dopants in Si, Ge, GaAs and diamond by 20% on average, the pressure shifts of 16 levels in Si, Ge, GaAs and InP by 19%, and the traceless dipoles of 6 defects in Si and diamond by 26%, with every clear sign right. Most of those levels' shifts are largely the band's own. No other host was checked, and so no oxide or nitride."], "members": [{"member": "Bi on a site of Ti", "HSE06": 11.8, "DD-r²SCAN": 11.6, "r²SCAN": 12.3}, {"member": "Cr on a site of Ti", "HSE06": -1.1, "DD-r²SCAN": -1.6, "r²SCAN": -1.8}, {"member": "Ge on a site of Ti", "HSE06": -0.5, "DD-r²SCAN": -1.0, "r²SCAN": -1.6}, {"member": "Sb on a site of Ti", "HSE06": 5.4, "DD-r²SCAN": 5.1, "r²SCAN": 5.3}, {"member": "Sn on a site of Ti", "HSE06": 8.5, "DD-r²SCAN": 8.1, "r²SCAN": 7.9}, {"member": "vanadium on a site of Ti", "HSE06": -1.8, "DD-r²SCAN": -2.2, "r²SCAN": -2.3}], "agreement": {"margin": 0.7, "all methods": {"on_each_member's_sign": {"agree": 5, "disagree": 0, "too_close_to_tell": 1}, "on_each_pair's_order": {"agree": 12, "disagree": 0, "too_close_to_tell": 3}}, "DD-r²SCAN against HSE06": {"on_each_member's_sign": {"agree": 5, "disagree": 0, "too_close_to_tell": 1}, "on_each_pair's_order": {"agree": 13, "disagree": 0, "too_close_to_tell": 2}, "mean_difference": -0.383, "mean_absolute_difference_as_percent_of_the_mean_size": 7.9, "mean_absolute_difference_in_changes_between_members_as_percent_of_their_mean_size": 2.0}, "r²SCAN against HSE06": {"on_each_member's_sign": {"agree": 5, "disagree": 0, "too_close_to_tell": 1}, "on_each_pair's_order": {"agree": 12, "disagree": 0, "too_close_to_tell": 3}, "mean_difference": -0.417, "mean_absolute_difference_as_percent_of_the_mean_size": 12.0, "mean_absolute_difference_in_changes_between_members_as_percent_of_their_mean_size": 9.6}}}]}